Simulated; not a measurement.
{"material": "P6₃/mcm Nb₅N₆(0001) on P6₃/mmc WSe₂(0001)", "family": "metals on semiconductors and insulators", "design": {"substrate": "WSe2", "film": "Nb5N6", "fit": 1}, "method": "One abrupt interface between two stoichiometric slabs in vacuum, at 0 K, with the film strained to the substrate. Indices are on the axes of each space group's standard setting. Each crystal was relaxed beforehand in r²SCAN+rVV10 in VASP. The learned potential PET-MAD ranked its faces and endings, and with D3 chose the arrangement, and but for magnetic metals and some other magnets set the film's thinning and inner displacements and each slab's far face, which DFT holds as they are. r²SCAN+rVV10 in our DFT code (PAW, 480 eV, dipole correction) relaxed up to 6 Å on each side of the interface, and the same atoms of each slab alone, for up to three pairs of endings. The values are those of the pair with the highest work of separation less the cost of its two cuts, which is the potential's less what the bare slabs gain in DFT. Band edges are those of the unstrained bulk crystals in HSE06, plus any spin–orbit shift from r²SCAN in VASP, lined up by the atoms' potentials in each slab's middle, and followed to the interface along any field there.", "check_against_measurements": {"summary": "The barriers were compared with published measurements on 249 pairs, whatever face was measured and with a pair's two barriers related by its measured gap, and were 0.45 eV off for electrons and 0.53 for holes (root mean square), with the largest misses on wide gaps. Their differences between two substrates under one metal beat predicting none, though for electrons only narrowly without the gaps of over 5 eV, but those between two metals on one substrate didn't: they were 0.44 eV off against 0.38, though 70% of those measured at 0.2 eV or more had the right sign. The works were compared with those of 62 pairs, mostly from liquid drops on ceramics or glass and then raised by 28% (the median by which the solid metals' calculated surface energies exceed their liquids' measured surface tensions), and were 0.76 J/m² too high on average, most of all on nitrides, SiC and diamond, and their differences were worse than predicting none (1.04 against 0.54 J/m²). The dipole is unchecked. Where two metals' barriers were calculated to differ by 0.65 eV or more, the measured difference was typically a third of that, so a ranking of metals is the calculation's, and may not hold in real contacts. The 25 electron barriers that were calculated at 0.6 eV or less, with 1.5 eV or more for holes, were 0.5 eV too low on average. About a fifth of the library was added after this comparison: most of its magnets, ordered alloys and semimetals, every crystal of over 24 atoms, and those with Pr, Nd or a noble gas. Eleven electron barriers with those metals, seven of them Cr's, were then 0.77 eV off, or 0.43 without Cr on BN, which was 2.2 eV too low. Three more were stopped unfinished.", "properties": {"electron barrier": {"bar": "missed, with an error in a change of substrate of 0.63 eV, against a bar of 0.40 and 1.31 for predicting no change", "least_change_taken_as_resolved": "0.65 eV"}, "hole barrier": {"bar": "missed, with an error in a change of substrate of 0.80 eV, against a bar of 0.40 and 1.71 for predicting no change", "least_change_taken_as_resolved": "0.8 eV"}}, "failed": {"a barrier's change between two metals on one substrate": "an error of 0.44 eV, against a bar of 0.40 and 0.38 for predicting no change", "work of separation": "an error in a change of 1.04 J/m², against a bar of 0.45 and 0.54 for predicting no change"}}, "known_limit": "Against measurements of liquid metals on crystals with a gap, this method's works of separation did worse than predicting no change. They are those of ideal, clean faces, and can be many times the measured ones, above all on diamond, SiC and nitrides.", "warnings": ["Nothing tests how far the two crystals would react in time, or whether this interface could be grown. Other faces, endings or oxygen contents can give very different values."], "substrate": {"formula": "WSe2", "space_group": "P6_3/mmc", "lattice_lengths_A": [3.299, 3.299, 13.083], "face": "(0001)", "cells_in_the_ending": 1, "outer_planes_before_relaxing": "Se, W at 1.7 Å", "on_the_relaxed_bare_face": "each element's outermost atom lies at a depth of 0.0 Å for Se and 1.7 Å for W", "hse06_gap_eV": 1.42, "r2scan_rvv10_gap_without_spin_orbit_coupling_eV": 1.12, "spin_orbit_coupling_included": true, "bare_ionisation_energy_eV": 5.12, "bare_electron_affinity_eV": 3.7}, "film": {"formula": "Nb5N6", "space_group": "P6_3/mcm", "lattice_lengths_A": [5.2, 5.2, 10.387], "face": "(0001)", "cells_in_the_ending": 1, "outer_planes_before_relaxing": "Nb, N₃ at 1.3 Å, Nb₃ at 2.6 Å (the cut goes through a plane of Nb₂, and leaves it partly filled, with Nb)", "on_the_relaxed_bare_face": "each element's outermost atom lies at a depth of 0.0 Å for Nb and 0.9 Å for N", "note": "The lattice lengths are the unstrained crystal's, and the bare levels the strained film's.", "bare_work_function_eV": 3.57}, "fit": "3 cells of Nb₅N₆(0001) on 7 of WSe₂(0001), with [01-10] along [5-4-10], in 66.0 Å² and 183 atoms; the film is strained by −3.1% and −3.1% in the plane and +2.4% along its normal", "values": {"electron_barrier_eV": 0.49, "hole_barrier_eV": 0.93, "work_of_separation_J_per_m2": 1.18, "shortest_distance_across_A": 2.63, "interface_dipole_eV": -0.62}, "standard_errors": {}, "definitions": {"electron_barrier_eV": "The substrate's conduction edge less the Fermi level.", "hole_barrier_eV": "The Fermi level less the substrate's valence edge.", "work_of_separation_J_per_m2": "The energy to part the interface into two relaxed slabs, with the film still strained.", "shortest_distance_across_A": "The shortest distance between an atom of the substrate and one of the film.", "interface_dipole_eV": "How far joining raises the film's levels against the substrate's, from where a common vacuum level puts them."}, "search": ["the learned potential PET-MAD, with D3's dispersion, relaxed 32 placings, and has a work of separation of 1.69 J/m² for this one", "WSe₂ ends, before relaxing and in one cell of its face, in Se, W at 1.7 Å", "Nb₅N₆ ends, before relaxing and in one cell of its face, in Nb, N₃ at 1.3 Å, Nb₃ at 2.6 Å (the cut goes through a plane of Nb₂, and leaves it partly filled, with Nb)"], "other_endings": [], "bonding": "shortest distance across 2.63 Å (Nb–Se, the film's atom first); contacts within 1.17 times their covalent radii and 0.7 Å of both atoms' shortest: Nb–Se 10.6 per nm² at 2.63–3.04 Å", "structure": {"cell_A": [[-1.65, 8.572, 0.0], [-6.599, -5.715, 0.0], [0.0, 0.0, 56.0]], "symbols": "Se W Se Se W Se Se W Se Se W Se Se W Se Se W Se Se W Se Se W Se Se W Se Se W Se Se W Se Se W Se Se W Se Se W Se Se W Se Se W Se Se W Se Se W Se Se W Se Se W Se Se W Se Se W Se Se W Se Se W Se Se W Se Se W Se Se W Se Se W Se Nb N N N Nb Nb Nb N N N Nb Nb N N N Nb Nb Nb N N N Nb Nb N N N Nb Nb Nb N N N Nb Nb N N N Nb Nb Nb N N N Nb Nb N N N Nb Nb Nb N N N Nb Nb N N N Nb Nb Nb N N N Nb Nb N N N Nb Nb Nb N N N Nb Nb N N N Nb Nb Nb N N N Nb Nb N N N Nb Nb Nb N N N Nb", "substrate_atoms": 84, "positions_from_the_learned_potential_A": [[-3.29, -1.91, 7.6], [-4.95, -0.96, 9.27], [-3.3, -1.91, 10.93], [-4.95, -0.95, 14.24], [-3.3, -1.9, 15.91], [-4.95, -0.95, 17.58], [-3.3, -1.9, 20.79], [-4.95, -0.95, 22.45], [-3.3, -1.9, 24.12], [-4.96, -0.85, 27.42], [-3.31, -1.8, 29.09], [-4.96, -0.86, 30.78], [-4.94, 0.95, 7.6], [-6.59, 1.9, 9.27], [-4.95, 0.95, 10.93], [-6.6, 1.9, 14.24], [-4.95, 0.95, 15.91], [-6.6, 1.9, 17.58], [-4.95, 0.95, 20.79], [-6.6, 1.9, 22.45], [-4.95, 0.95, 24.12], [-6.61, 1.98, 27.42], [-4.97, 1.04, 29.09], [-6.63, 1.98, 30.77], [-1.64, 0.95, 7.6], [-3.3, 1.9, 9.27], [-1.65, 0.95, 10.93], [-3.3, 1.9, 14.24], [-1.65, 0.95, 15.91], [-3.3, 1.9, 17.58], [-1.65, 0.95, 20.79], [-3.3, 1.9, 22.45], [-1.65, 0.95, 24.12], [-3.34, 2.0, 27.42], [-1.74, 1.01, 29.09], [-3.34, 2.01, 30.78], [-3.29, 3.8, 7.6], [-4.95, 4.76, 9.27], [-3.3, 3.8, 10.93], [-4.95, 4.76, 14.24], [-3.3, 3.81, 15.91], [-4.95, 4.76, 17.58], [-3.3, 3.81, 20.79], [-4.95, 4.76, 22.45], [-3.3, 3.81, 24.12], [-4.96, 4.86, 27.41], [-3.33, 3.91, 29.09], [-4.95, 4.88, 30.77], [-6.59, 3.8, 7.6], [-6.59, -3.82, 9.27], [-6.59, 3.8, 10.93], [-6.6, -3.81, 14.24], [-6.6, 3.81, 15.91], [-6.6, -3.81, 17.58], [-6.6, 3.81, 20.79], [-6.6, -3.81, 22.45], [-6.6, 3.81, 24.12], [-6.62, -3.72, 27.47], [-6.55, 3.87, 29.08], [-6.62, -3.72, 30.62], [-6.59, -1.91, 7.6], [-1.65, 4.76, 9.27], [-6.59, -1.91, 10.93], [-1.65, 4.76, 14.24], [-6.6, -1.9, 15.91], [-1.65, 4.76, 17.58], [-6.6, -1.9, 20.79], [-1.65, 4.76, 22.45], [-6.6, -1.9, 24.12], [-1.68, 4.86, 27.41], [-6.62, -1.74, 29.08], [-1.71, 4.86, 30.78], [-1.64, 6.66, 7.6], [-1.65, -0.96, 9.27], [-1.65, 6.66, 10.93], [-1.65, -0.95, 14.24], [-1.65, 6.67, 15.91], [-1.65, -0.95, 17.58], [-1.65, 6.67, 20.79], [-1.65, -0.95, 22.45], [-1.65, 6.67, 24.12], [-1.67, -0.87, 27.41], [-1.67, 6.75, 29.09], [-1.66, -0.89, 30.77], [-6.68, -3.67, 48.4], [-0.61, 0.5, 47.46], [-5.07, -3.35, 47.46], [-1.16, 3.28, 47.47], [-3.89, -0.19, 46.08], [-1.76, 1.71, 46.08], [-6.13, -2.04, 46.08], [-1.18, 3.3, 44.75], [-0.62, 0.47, 44.75], [-5.04, -3.34, 44.75], [-4.48, -1.76, 43.44], [-6.68, -3.67, 43.44], [-1.72, 1.76, 42.12], [-3.96, -0.17, 42.12], [-6.12, -2.1, 42.12], [-0.67, 0.45, 40.77], [-1.18, 3.36, 40.77], [-5.0, -3.37, 40.77], [-3.96, -0.17, 39.42], [-6.12, -2.1, 39.43], [-1.72, 1.76, 39.43], [-6.68, -3.67, 38.12], [-4.48, -1.77, 38.11], [-0.61, 0.47, 36.81], [-5.04, -3.34, 36.81], [-1.18, 3.3, 36.82], [-3.9, -0.19, 35.46], [-1.76, 1.71, 35.48], [-6.13, -2.04, 35.48], [-1.17, 3.29, 34.12], [-0.61, 0.49, 34.12], [-5.06, -3.34, 34.12], [-6.68, -3.67, 33.18], [-3.38, 5.85, 48.4], [-3.91, 4.3, 47.46], [-1.77, 6.18, 47.46], [-2.81, -1.48, 47.47], [-7.19, 3.62, 46.08], [-5.06, 5.52, 46.08], [-2.83, 7.48, 46.08], [-2.83, -1.46, 44.75], [-3.92, 4.28, 44.75], [-1.74, 6.18, 44.75], [-7.78, 2.05, 43.44], [-3.38, 5.86, 43.44], [-5.02, 5.57, 42.12], [-7.26, 3.64, 42.12], [-2.82, 7.42, 42.12], [-3.97, 4.26, 40.77], [-2.82, -1.4, 40.77], [-1.71, 6.15, 40.77], [-7.26, 3.64, 39.42], [-2.82, 7.43, 39.43], [-5.02, 5.57, 39.43], [-3.38, 5.86, 38.11], [-7.78, 2.04, 38.11], [-3.91, 4.28, 36.81], [-1.75, 6.19, 36.8], [-2.83, -1.46, 36.8], [-7.19, 3.62, 35.48], [-5.05, 5.52, 35.46], [-2.84, 7.48, 35.46], [-2.82, -1.49, 34.1], [-3.9, 4.3, 34.1], [-1.77, 6.19, 34.1], [-3.38, 5.85, 33.13], [-5.03, 1.09, 48.4], [-5.56, -0.46, 47.46], [-3.42, 1.42, 47.46], [-6.11, 2.33, 47.47], [-2.24, 4.57, 46.08], [-6.71, 0.76, 46.08], [-4.48, 2.72, 46.08], [-6.13, 2.35, 44.75], [-5.57, -0.48, 44.75], [-3.39, 1.42, 44.75], [-2.83, 3.0, 43.44], [-5.03, 1.1, 43.44], [-6.67, 0.81, 42.12], [-2.31, 4.59, 42.12], [-4.47, 2.66, 42.12], [-5.62, -0.5, 40.77], [-6.12, 2.41, 40.77], [-3.35, 1.39, 40.77], [-2.31, 4.59, 39.42], [-4.47, 2.66, 39.43], [-6.67, 0.8, 39.43], [-5.03, 1.1, 38.11], [-2.83, 3.0, 38.11], [-5.56, -0.48, 36.81], [-3.4, 1.42, 36.81], [-6.13, 2.35, 36.81], [-2.24, 4.58, 35.46], [-6.71, 0.76, 35.46], [-4.48, 2.71, 35.46], [-6.09, 2.33, 34.1], [-5.56, -0.44, 34.1], [-3.43, 1.4, 34.1], [-5.03, 1.09, 33.1]], "relaxed_positions_A": [[-3.29, -1.91, 7.6], [-4.95, -0.96, 9.27], [-3.3, -1.91, 10.93], [-4.95, -0.95, 14.24], [-3.3, -1.9, 15.91], [-4.95, -0.95, 17.58], [-3.3, -1.9, 20.79], [-4.95, -0.95, 22.45], [-3.3, -1.9, 24.12], [-4.94, -0.88, 27.34], [-3.29, -1.78, 29.05], [-4.94, -0.85, 30.77], [-4.94, 0.95, 7.6], [-6.59, 1.9, 9.27], [-4.95, 0.95, 10.93], [-6.6, 1.9, 14.24], [-4.95, 0.95, 15.91], [-6.6, 1.9, 17.58], [-4.95, 0.95, 20.79], [-6.6, 1.9, 22.45], [-4.95, 0.95, 24.12], [-6.63, 1.94, 27.32], [-5.0, 1.02, 29.02], [-6.61, 1.93, 30.78], [-1.64, 0.95, 7.6], [-3.3, 1.9, 9.27], [-1.65, 0.95, 10.93], [-3.3, 1.9, 14.24], [-1.65, 0.95, 15.91], [-3.3, 1.9, 17.58], [-1.65, 0.95, 20.79], [-3.3, 1.9, 22.45], [-1.65, 0.95, 24.12], [-3.34, 1.99, 27.36], [-1.79, 0.95, 29.03], [-3.37, 1.98, 30.75], [-3.29, 3.8, 7.6], [-4.95, 4.76, 9.27], [-3.3, 3.8, 10.93], [-4.95, 4.76, 14.24], [-3.3, 3.81, 15.91], [-4.95, 4.76, 17.58], [-3.3, 3.81, 20.79], [-4.95, 4.76, 22.45], [-3.3, 3.81, 24.12], [-4.98, 4.85, 27.39], [-3.34, 3.89, 29.05], [-4.96, 4.86, 30.74], [-6.59, 3.8, 7.6], [-6.59, -3.82, 9.27], [-6.59, 3.8, 10.93], [-6.6, -3.81, 14.24], [-6.6, 3.81, 15.91], [-6.6, -3.81, 17.58], [-6.6, 3.81, 20.79], [-6.6, -3.81, 22.45], [-6.6, 3.81, 24.12], [-6.63, -3.73, 27.45], [-6.55, 3.75, 29.03], [-6.62, -3.73, 30.52], [-6.59, -1.91, 7.6], [-1.65, 4.76, 9.27], [-6.59, -1.91, 10.93], [-1.65, 4.76, 14.24], [-6.6, -1.9, 15.91], [-1.65, 4.76, 17.58], [-6.6, -1.9, 20.79], [-1.65, 4.76, 22.45], [-6.6, -1.9, 24.12], [-1.69, 4.82, 27.36], [-6.59, -1.68, 29.03], [-1.72, 4.84, 30.77], [-1.64, 6.66, 7.6], [-1.65, -0.96, 9.27], [-1.65, 6.66, 10.93], [-1.65, -0.95, 14.24], [-1.65, 6.67, 15.91], [-1.65, -0.95, 17.58], [-1.65, 6.67, 20.79], [-1.65, -0.95, 22.45], [-1.65, 6.67, 24.12], [-1.65, -0.9, 27.35], [-1.65, 6.7, 29.05], [-1.65, -0.93, 30.77], [-6.67, -3.68, 48.37], [-0.6, 0.48, 47.44], [-5.06, -3.36, 47.44], [-1.15, 3.27, 47.44], [-3.89, -0.2, 46.06], [-1.75, 1.7, 46.06], [-6.12, -2.05, 46.06], [-1.17, 3.29, 44.72], [-0.61, 0.46, 44.72], [-5.03, -3.35, 44.73], [-4.47, -1.78, 43.41], [-6.67, -3.68, 43.41], [-1.71, 1.75, 42.1], [-3.95, -0.19, 42.1], [-6.11, -2.11, 42.1], [-0.66, 0.44, 40.75], [-1.17, 3.34, 40.75], [-5.0, -3.38, 40.75], [-3.95, -0.18, 39.4], [-6.11, -2.11, 39.4], [-1.71, 1.74, 39.4], [-6.68, -3.67, 38.09], [-4.46, -1.77, 38.12], [-0.61, 0.46, 36.83], [-5.04, -3.35, 36.83], [-1.17, 3.3, 36.83], [-3.89, -0.21, 35.47], [-1.77, 1.7, 35.49], [-6.12, -2.04, 35.48], [-1.16, 3.27, 34.12], [-0.6, 0.49, 34.12], [-5.07, -3.36, 34.12], [-6.68, -3.67, 33.16], [-3.37, 5.84, 48.37], [-3.9, 4.29, 47.44], [-1.76, 6.17, 47.44], [-2.8, -1.5, 47.44], [-7.18, 3.61, 46.06], [-5.05, 5.51, 46.06], [-2.82, 7.47, 46.06], [-2.82, -1.47, 44.72], [-3.91, 4.27, 44.72], [-1.73, 6.17, 44.73], [-7.77, 2.03, 43.41], [-3.37, 5.85, 43.41], [-5.01, 5.56, 42.1], [-7.25, 3.62, 42.1], [-2.81, 7.41, 42.1], [-3.96, 4.25, 40.75], [-2.82, -1.42, 40.75], [-1.7, 6.14, 40.75], [-7.25, 3.62, 39.4], [-2.81, 7.41, 39.4], [-5.01, 5.55, 39.4], [-3.38, 5.86, 38.09], [-7.77, 2.03, 38.12], [-3.91, 4.27, 36.83], [-1.74, 6.18, 36.83], [-2.82, -1.47, 36.82], [-7.18, 3.6, 35.48], [-5.06, 5.51, 35.48], [-2.83, 7.48, 35.47], [-2.81, -1.5, 34.11], [-3.89, 4.29, 34.12], [-1.77, 6.17, 34.11], [-3.37, 5.85, 33.12], [-5.02, 1.08, 48.37], [-5.55, -0.47, 47.44], [-3.41, 1.4, 47.44], [-6.1, 2.31, 47.44], [-2.24, 4.56, 46.06], [-6.7, 0.75, 46.06], [-4.47, 2.71, 46.06], [-6.12, 2.34, 44.72], [-5.56, -0.5, 44.72], [-3.38, 1.41, 44.73], [-2.82, 2.99, 43.41], [-5.02, 1.08, 43.41], [-6.66, 0.8, 42.1], [-2.3, 4.58, 42.1], [-4.46, 2.65, 42.1], [-5.61, -0.51, 40.75], [-6.12, 2.39, 40.75], [-3.35, 1.38, 40.75], [-2.3, 4.58, 39.4], [-4.46, 2.65, 39.4], [-6.66, 0.79, 39.4], [-5.03, 1.09, 38.09], [-2.82, 2.99, 38.12], [-5.56, -0.49, 36.83], [-3.39, 1.41, 36.83], [-6.12, 2.34, 36.82], [-2.24, 4.56, 35.48], [-6.71, 0.75, 35.47], [-4.47, 2.71, 35.47], [-6.09, 2.32, 34.12], [-5.56, -0.45, 34.12], [-3.42, 1.39, 34.12], [-5.02, 1.08, 33.1]], "largest_force_eV_per_A": 0.065}, "run_times": ["structure search with the learned potential PET-MAD and D3 (183 atoms): 400 s on 16 vCPUs (AMD EPYC).", "r²SCAN+rVV10 potentials and edges of a bulk crystal in our DFT code (6 atoms): 6 s on 16 vCPUs (AMD EPYC).", "HSE06 band edges of a bulk crystal in our DFT code (6 atoms): 15 s on 16 vCPUs (AMD EPYC).", "r²SCAN+rVV10 relaxation of a slab in our DFT code, 2 runs (84 to 183 atoms): 41 to 703 s each on 16 vCPUs (Intel Xeon).", "r²SCAN+rVV10 single point of a slab in our DFT code (183 atoms): 275 s on 60 vCPUs (AMD EPYC).", "r²SCAN+rVV10 single point of a slab in our DFT code (84 atoms): 198 s on 16 vCPUs (Intel Xeon).", "r²SCAN+rVV10 relaxation of a slab in our DFT code (99 atoms): 361 s on 16 vCPUs (Intel Xeon).", "r²SCAN+rVV10 single point of a slab in our DFT code (99 atoms): 631 s on 16 vCPUs (Intel Xeon)."]}